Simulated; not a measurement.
{"property": "ideal tensile strength", "host": "W", "host_structure": "bcc", "load": "tension along [1 0 0]", "guest": "Co on 1 of 16 W sites", "cell": "W15Co", "series": ["The ideal strength of bcc W in tension along [1 0 0], with a guest on 1 of 16 W sites", "The ideal strength of bcc W in tension along [1 0 0], by its share of Co on W sites"], "definition": "The crystal is stretched along [1 0 0], which is z, with its atoms and the other five stresses relaxed. The x axis is along [0 1 0]. The guests form an ordered, neutral superlattice, whether or not so much would dissolve. Its planes of guests can set the peak, so a random solution's strength may be quite different. The ideal strength is the first peak of the true stress against the engineering strain, along a path that keeps the cell's periodicity and the symmetry that the load leaves. It is an upper bound for a crystal with no defects, and real ones usually fail far below it.", "method": "r²SCAN, PBEsol and RPBE each relaxed the crystal and followed its own path, in VASP 6.6.1 (a patched build), in a cell of 16 atoms with 432 k-points and Methfessel–Paxton smearing of 0.2 eV. All values are from plane waves to 600 eV and the PAW datasets W_sv_GW and Co_sv_GW. Stresses were corrected for the basis's Pulay stress. An optimiser of ours relaxed whatever the load's symmetry leaves free, until what was left should change the stress by about 1% or 0.02 GPa, though a point, even the peak, can be some 6% high where the crystal is about to give way. The highest point was then nudged, within that symmetry, and relaxed again more tightly. A fall of under 2% or 0.12 GPa isn't counted as a peak. The peak is the highest calculated point, so its strain can be off by half a step, and its stress can be about 2% low. The runs had collinear spin, from a moment on the guest. With no load, the cell was also relaxed from a shake, which found nothing over 0.015 eV lower. The pure host's path, on its own usual k-mesh, was tested near its highest stress, and further back if it was unstable there. The test took the phonons by finite displacements (Phonopy), at the 32 wavevectors of a supercell of 32 atoms with 216 k-points, and long waves in every direction from the elastic constants under that stress. It misses instabilities at other wavevectors, and any that has healed by that strain. Wavevectors are in the conventional cell's reciprocal vectors. There is no spin–orbit coupling, zero-point motion or temperature.", "known_errors": "Values of this sort haven't been checked against measurements. In a sample of cases, a finer k-mesh with less smearing moved most peaks by under 1%, but several metals' by up to 7%. Where a curve pauses, the mesh can also decide whether that pause counts as the first peak, and so change the value severalfold. Single points in a second code, our DFT code, on the same structures gave most peak stresses within 2%, and all over 1 GPa within 6%. A metal's first slope is less certain than its peak. In tests of a metal with a guest, the finer mesh moved changes from the pure host of under 20% by up to 2 percentage points, so a smaller change means little.", "peak_stress_GPa": {"r2SCAN": 27.8, "PBEsol": 24.8, "RPBE": 23.2}, "agreement": "The methods span 4.6 GPa, or 18% of their mean size.", "strain_at_the_peak_percent": {"r2SCAN": 13.8, "PBEsol": 12.5, "RPBE": 12.5}, "how_the_path_ends": {"r2SCAN, PBEsol and RPBE": "The stress passes through a smooth peak."}, "earlier_instability": "Whether a distortion that the path forbids sets in earlier wasn't tested. In r²SCAN, in the pure host, no tested phonon or long wave is clearly unstable at a strain of 12.5%, where the stress is 96% of its highest.", "pure_host_peak_stress_on_the_same_k_points_GPa": {"r2SCAN": 32.3, "PBEsol": 29.8, "RPBE": 27.4}, "change_from_the_pure_host_percent": {"r2SCAN": -13.9, "PBEsol": -16.8, "RPBE": -15.2}, "agreement_on_the_change": "The methods agree on the sign. They span 2.9 percentage points, or 19% of their mean size.", "unstrained_crystal": {"space_group": "Pm-3m (221)", "conventional_cell_to_which_the_indices_refer_as_a_mean_over_the_supercell": {"r2SCAN": {"a_ang": 3.152}, "PBEsol": {"a_ang": 3.136}, "RPBE": {"a_ang": 3.18}}, "volume_that_the_guest_adds_good_to_about_1_r2SCAN_ang3": -3.5, "guest_moment_r2SCAN_muB": 1.84, "structure_r2SCAN": {"cell_ang": [[0.0, 6.305, 0.0], [6.305, 0.0, 0.0], [0.0, 0.0, -6.305]], "atoms_ang": ["W 1.571 4.734 -4.734", "W 4.734 1.571 -4.734", "W 0.000 0.000 -3.152", "W 1.571 1.571 -1.571", "W 3.152 0.000 0.000", "W 0.000 3.152 0.000", "W 1.571 1.571 -4.734", "W 3.152 3.152 -3.152", "W 4.734 1.571 -1.571", "W 1.571 4.734 -1.571", "W 3.152 3.152 0.000", "W 4.734 4.734 -4.734", "W 0.000 3.152 -3.152", "W 3.152 0.000 -3.152", "W 4.734 4.734 -1.571", "Co 0.000 0.000 0.000"]}}, "path_r2SCAN": {"columns": ["strain_percent", "stress_GPa", "energy_meV_per_atom", "volume_change_percent", "strain_along_x_percent", "strain_along_y_percent", "the_W–W_bond_that_stretches_most_ang", "moment_muB_per_cell"], "rows": ["0.0 | -0.04 | 0.0 | 0.0 | 0.0 | 0.0 | 3.163 | 2.17", "1.0 | 4.09 | 2.0 | 0.5 | -0.3 | -0.3 | 3.193 | 2.18", "2.5 | 9.63 | 12.0 | 1.1 | -0.7 | -0.7 | 3.238 | 2.2", "5.0 | 17.3 | 44.7 | 2.1 | -1.4 | -1.4 | 3.312 | 2.27", "7.5 | 23.3 | 92.9 | 3.1 | -2.1 | -2.1 | 3.387 | 2.38", "10.0 | 26.6 | 151.3 | 3.8 | -2.9 | -2.9 | 3.462 | 2.49", "12.5 | 27.7 | 213.4 | 4.1 | -3.8 | -3.8 | 3.547 | 2.48", "13.8 | 27.8 | 245.4 | 4.3 | -4.3 | -4.3 | 3.606 | 2.51", "15.0 | 27.7 | 275.6 | 4.4 | -4.7 | -4.7 | 3.657 | 2.54", "16.2 | 27.3 | 305.9 | 4.4 | -5.2 | -5.2 | 3.723 | 2.59", "17.5 | 26.2 | 335.1 | 4.4 | -5.8 | -5.8 | 3.779 | 2.68"]}, "path_PBEsol_strain_percent_and_stress_GPa": "0.0 -0.03; 1.0 3.68; 2.5 8.78; 5.0 16.1; 7.5 21.7; 10.0 24.5; 12.5 24.8; 13.8 24.5; 15.0 23.7", "path_RPBE_strain_percent_and_stress_GPa": "0.0 0.0; 1.0 3.48; 2.5 8.2; 5.0 14.9; 7.5 19.9; 10.0 22.6; 12.5 23.2; 15.0 22.7; 17.5 20.3", "at_the_highest_stress_r2SCAN": {"space_group": "P4/mmm (123)", "stresses_xx_yy_zz_yz_xz_xy_GPa_tension_positive": [-0.02, -0.02, 27.8, 0.0, 0.0, 0.0], "bonds_in_the_cell_with_their_lengths_unstrained_and_here_ang": ["4 W–W: 3.16 to 3.61", "2 W–Co: 3.15 to 3.59", "6 W–W: 3.15 to 3.59", "4 W–W: 3.14 to 3.57", "8 W–W: 2.74 to 2.81", "24 W–W: 2.73 to 2.79", "8 W–Co: 2.72 to 2.77", "2 more sets", "12 W–W: 3.15 to 3.02", "4 W–Co: 3.15 to 3.02", "8 W–W: 3.14 to 3.00"], "structure": {"cell_ang": [[0.0, 6.035, 0.0], [6.035, 0.0, 0.0], [0.0, 0.0, -7.173]], "atoms_ang": ["W 1.498 4.538 -5.390", "W 4.538 1.498 -5.390", "W 0.000 0.000 -3.587", "W 1.498 1.498 -1.784", "W 3.018 0.000 0.000", "W 0.000 3.018 0.000", "W 1.498 1.498 -5.390", "W 3.018 3.018 -3.587", "W 4.538 1.498 -1.784", "W 1.498 4.538 -1.784", "W 3.018 3.018 0.000", "W 4.538 4.538 -5.390", "W 0.000 3.018 -3.587", "W 3.018 0.000 -3.587", "W 4.538 4.538 -1.784", "Co 0.000 0.000 0.000"]}}, "run_times": ["r²SCAN relaxation of the crystal, in VASP, 2 runs (1 atoms): 32 to 237 s each on 16 vCPUs (AMD EPYC).", "r²SCAN relaxations of the crystal with its guest, in VASP (16 atoms): 8,068 s on 32 vCPUs (AMD EPYC).", "r²SCAN relaxations along the path, in VASP, 12 runs (16 atoms): 1,236 to 11,160 s each on 32 vCPUs (AMD EPYC, Intel Xeon).", "r²SCAN relaxations along the path, in VASP, 2 runs (1 atoms): 268 to 558 s each on 16 vCPUs (AMD EPYC, Intel Xeon).", "r²SCAN phonons and stiffness of the unstrained crystal, in VASP (32 atoms): 3,227 s on 32 vCPUs (AMD EPYC).", "r²SCAN phonons and stiffness of the strained crystal, in VASP (32 atoms): 3,021 s on 32 vCPUs (AMD EPYC).", "PBEsol relaxation of the crystal, in VASP (16 atoms): 1,498 s on 32 vCPUs (Intel Xeon).", "PBEsol relaxations along the path, in VASP, 8 runs (16 atoms): 1,293 to 2,972 s each on 32 vCPUs (AMD EPYC, Intel Xeon).", "PBEsol relaxation of the crystal, in VASP (1 atoms): 34 s on 16 vCPUs (Intel Xeon).", "PBEsol relaxations along the path, in VASP (1 atoms): 265 s on 16 vCPUs (AMD EPYC).", "RPBE relaxation of the crystal, in VASP (16 atoms): 1,346 s on 32 vCPUs (Intel Xeon).", "RPBE relaxations along the path, in VASP, 8 runs (16 atoms): 1,234 to 2,511 s each on 32 vCPUs (AMD EPYC, Intel Xeon).", "RPBE relaxation of the crystal, in VASP (1 atoms): 74 s on 16 vCPUs (AMD EPYC).", "RPBE relaxations along the path, in VASP (1 atoms): 141 s on 16 vCPUs (Intel Xeon)."]}